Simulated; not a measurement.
{"series": "On YF₃(010), one Y atom takes one CO after another", "what_changes": "their number", "about": "These values are gathered from the members' own records, and the series may have further members that aren't given here. A pair of members is compared in the methods that have both. The methods disagree on it if two put it in opposite orders, each by more than any stated margin, and it's otherwise too close to tell if one is within that margin. Signs are counted likewise. A percentage is null where the mean size is within the margin. Agreement between methods doesn't show that they're right.", "quantities": [{"quantity": "the energy of the whole removal from this site, in eV", "methods_and_checks": ["A model of a step in thermal atomic layer etching. Materials and reagents are varied systematically, so this pair needn't be a known or workable etch. Each value is the energy of its equation's right side less the left, so a large positive one is a very unfavourable step. What isn't in square brackets is a gas. Each gas is the one written molecule, though some would condense or form dimers, as those of Al and Ga do strongly. Plane-wave PAW DFT, with no zero-point terms. Learned potentials proposed the structures, r²SCAN+rVV10 converged them, and any other method is a single point on those. RPBE has no dispersion term, so can put a state that dispersion binds, as it does a large adsorbed molecule, far too high. This sort of step hasn't been checked against measurements on surfaces. With two or more ligands on the atom, one search alone can miss a far lower form. "], "members": [{"member": "1", "note": "[surface] + CO → [vacancy] + YF₃(CO).", "r²SCAN+rVV10": 6.02, "HSE06-D3(BJ)": 5.45, "rev-vdW-DF2": 5.08, "RPBE": 3.11, "ωB97M-V": 6.16}, {"member": "2", "note": "[surface] + 2 CO → [vacancy] + YF₃(CO)₂.", "r²SCAN+rVV10": 5.55, "HSE06-D3(BJ)": 5.01, "rev-vdW-DF2": 4.64, "RPBE": 2.81, "ωB97M-V": 5.73}], "agreement": {"margin": 0.03, "all methods but RPBE": {"on_each_member's_sign": {"agree": 2, "disagree": 0}, "on_each_pair's_order": {"agree": 1, "disagree": 0}}, "all methods": {"on_each_member's_sign": {"agree": 2, "disagree": 0}, "on_each_pair's_order": {"agree": 1, "disagree": 0}}, "HSE06-D3(BJ) against r²SCAN+rVV10": {"on_each_member's_sign": {"agree": 2, "disagree": 0}, "on_each_pair's_order": {"agree": 1, "disagree": 0}, "mean_difference": -0.555, "mean_absolute_difference_as_percent_of_the_mean_size": 9.6, "mean_absolute_difference_in_changes_between_members_as_percent_of_their_mean_size": 6.4}, "rev-vdW-DF2 against r²SCAN+rVV10": {"on_each_member's_sign": {"agree": 2, "disagree": 0}, "on_each_pair's_order": {"agree": 1, "disagree": 0}, "mean_difference": -0.925, "mean_absolute_difference_as_percent_of_the_mean_size": 16.0, "mean_absolute_difference_in_changes_between_members_as_percent_of_their_mean_size": 6.4}, "ωB97M-V against r²SCAN+rVV10": {"on_each_member's_sign": {"agree": 2, "disagree": 0}, "on_each_pair's_order": {"agree": 1, "disagree": 0}, "mean_difference": 0.16, "mean_absolute_difference_as_percent_of_the_mean_size": 2.8, "mean_absolute_difference_in_changes_between_members_as_percent_of_their_mean_size": 8.5}, "RPBE against r²SCAN+rVV10": {"on_each_member's_sign": {"agree": 2, "disagree": 0}, "on_each_pair's_order": {"agree": 1, "disagree": 0}, "mean_difference": -2.82, "mean_absolute_difference_as_percent_of_the_mean_size": 48.8, "mean_absolute_difference_in_changes_between_members_as_percent_of_their_mean_size": 36.2}}}, {"quantity": "the energy of the whole removal from the bulk crystal, in eV", "methods_and_checks": ["A model of a step in thermal atomic layer etching. Materials and reagents are varied systematically, so this pair needn't be a known or workable etch. Each value is the energy of its equation's right side less the left, so a large positive one is a very unfavourable step. What isn't in square brackets is a gas. Each gas is the one written molecule, though some would condense or form dimers, as those of Al and Ga do strongly. Plane-wave PAW DFT, with no zero-point terms. Learned potentials proposed the structures, r²SCAN+rVV10 converged them, and any other method is a single point on those. RPBE has no dispersion term, so can put a state that dispersion binds, as it does a large adsorbed molecule, far too high. This sort of step hasn't been checked against measurements on surfaces. With two or more ligands on the atom, one search alone can miss a far lower form. "], "members": [{"member": "1", "note": "[Y's share of the crystal] + CO → YF₃(CO).", "r²SCAN+rVV10": 4.27, "HSE06-D3(BJ)": 3.98, "rev-vdW-DF2": 3.6, "RPBE": 2.22, "ωB97M-V": 4.32}, {"member": "2", "note": "[Y's share of the crystal] + 2 CO → YF₃(CO)₂.", "r²SCAN+rVV10": 3.8, "HSE06-D3(BJ)": 3.54, "rev-vdW-DF2": 3.16, "RPBE": 1.91, "ωB97M-V": 3.89}], "agreement": {"margin": 0.03, "all methods but RPBE": {"on_each_member's_sign": {"agree": 2, "disagree": 0}, "on_each_pair's_order": {"agree": 1, "disagree": 0}}, "all methods": {"on_each_member's_sign": {"agree": 2, "disagree": 0}, "on_each_pair's_order": {"agree": 1, "disagree": 0}}, "HSE06-D3(BJ) against r²SCAN+rVV10": {"on_each_member's_sign": {"agree": 2, "disagree": 0}, "on_each_pair's_order": {"agree": 1, "disagree": 0}, "mean_difference": -0.275, "mean_absolute_difference_as_percent_of_the_mean_size": 6.8, "mean_absolute_difference_in_changes_between_members_as_percent_of_their_mean_size": 6.4}, "rev-vdW-DF2 against r²SCAN+rVV10": {"on_each_member's_sign": {"agree": 2, "disagree": 0}, "on_each_pair's_order": {"agree": 1, "disagree": 0}, "mean_difference": -0.655, "mean_absolute_difference_as_percent_of_the_mean_size": 16.2, "mean_absolute_difference_in_changes_between_members_as_percent_of_their_mean_size": 6.4}, "ωB97M-V against r²SCAN+rVV10": {"on_each_member's_sign": {"agree": 2, "disagree": 0}, "on_each_pair's_order": {"agree": 1, "disagree": 0}, "mean_difference": 0.07, "mean_absolute_difference_as_percent_of_the_mean_size": 1.7, "mean_absolute_difference_in_changes_between_members_as_percent_of_their_mean_size": 8.5}, "RPBE against r²SCAN+rVV10": {"on_each_member's_sign": {"agree": 2, "disagree": 0}, "on_each_pair's_order": {"agree": 1, "disagree": 0}, "mean_difference": -1.97, "mean_absolute_difference_as_percent_of_the_mean_size": 48.8, "mean_absolute_difference_in_changes_between_members_as_percent_of_their_mean_size": 34.0}}}]}